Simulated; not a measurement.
{"series": "Thermal ALD on Ir(111) with N2H4", "what_changes": "the metal's precursor", "about": "These values are gathered from the members' own records, and the series may have further members that aren't given here. A pair of members is compared in the methods that have both. The methods disagree on it if two put it in opposite orders, each by more than any stated margin, and it's otherwise too close to tell if one is within that margin. Signs are counted likewise. A percentage is null where the mean size is within the margin. Agreement between methods doesn't show that they're right.", "quantities": [{"quantity": "the lowest temperature at which the film grows, limited or not, in K", "methods_and_checks": ["Our own mean-field simulations of thermal ALD on one face of the film, every 25 °C from 50 to 650 °C, with rate constants from plane-wave DFT: rev-vdW-DF2's structures and vibrations, and each functional's single points. The model has only the film's own surface and buries free carbon only where a quantity says so, so it can miss the decomposition that ends a real window. It assumes that by-products never return, so that an uphill cycle can run, that a dose of Si or B limits itself, and that just one layer of a compound film can react in a cycle, and mixes freely. It also assumes that H and a co-reactant's own species don't crowd the precursor's, though in DFT's layers they do. Many windows rest on that, so a note gives rev-vdW-DF2's value with shared crowding where it differs. Each cycle has its own list of steps, whose choice can change a carbon-bearing precursor's growth hundreds of times, and decide whether there is any. A full layer can jam, since a step's products need their whole size in it, which can give a false lack of growth. Growth counts as the film's where it's near its composition, the precursor doesn't go on depositing with its residues, and no one foreign solid stays favoured, with over one atom a nm² of its foreign elements on the face, through all the doses (in unlimited growth, the precursor's) of the last cycle, or of most of the last ones where they swing. One usually is after some dose, so a real film may be impure. Growth doesn't count as self-limited where a longer dose of the precursor, or of a co-reactant with Al or Zn, was found to raise the deposit steeply, to several layers. All four functionals put every checked deposition from a halide, a carbonyl or RuO4 too far uphill, by about half of its enthalpy's mean size, so a lack of growth, or etching, may be false even where they agree. This model missed our pass mark against published processes (70% of each outcome right, and temperatures within 50 K, better than guessing their median and 75% in order). So did an earlier version, whose cases guided its changes. It ran at its own doses, on flat faces, and is fitted to no case, but wasn't built blind to any. Growth counted, self-limited or not, at any temperature that the paper tried, unless one foreign solid stayed favoured. The figures are rev-vdW-DF2's. Its new cases are too few for a pass. Of 6 processes that grew the metal, it grew it in 3, but all of those are just old cases with one more dose. In 6 that grew an oxide or a nitride, it grew no metal, but nothing else either. For 7 precursors, its temperatures of decomposition were a mean 219 K from the published ones (42% of the absolute temperature; +162 K with its sign), or 120 K (23%; +40 K) if their carbon can become graphite, against 85 K for guessing their median. Many of the published ones are only upper bounds, and one is disputed. On the old cases, which are no test of the changes, it grew the metal in 19 of the 24 that did (RPBE in 4, and rev-vdW-DF2 in 2 if every adsorbate crowds every other), and wrongly in 3 of the 11 that didn't. It was off by 78 K (16%; +58 K) in 18 lowest reported temperatures of growth, against 47 K for guessing, and by 267 K (50%; +255 K) in 8 of decomposition, or 126 K (24%; +37 K) with graphite, against 86 K. Temperatures outside 50 to 650 °C count as those ends, and without graphite 9 of the 15 precursors didn't decompose below 650 °C. Most of the processes that grew the metal burn the ligands of Ru, Rh or Ir, and none confirms the model's growth from a chloride, or of a silicide or an aluminide. The model also missed our pass mark on published processes for Co, Cu, Ni, Pt, W and four nitrides, with no silicide or aluminide among them. They were listed beforehand, but the model was then changed after runs on closely related cycles, and a few weren't calculated. In rev-vdW-DF2 it grew the metal in 13 of 15 that did (7 if every adsorbate crowds every other, and 4 in RPBE), though two of those were only a Cu precursor's own decomposition. The count stayed at 13 until more of nitrogen's steps were added, which made it 14, but that came after these results had been seen, so the gain is no test. It grew the metal in just 2 of 12 more that had been set aside as poorer tests. It grew a conducting nitride in 2 of 10 that did, and only from 450 °C. Of 28 that gave an oxide, another nitride or nothing, it wrongly grew the conductor in 11 (4 with that crowding), and nothing in 14. With O₂ or O₃ as the only co-reactant, all 12 processes of Co, Cu, Ni and W really gave oxides, but it gave the metal in 7. It was off by a mean 122 K (23% of the absolute temperature; +89 K with its sign) in 11 lowest reported temperatures of growth, most of all on the nitrides, against 79 K for guessing their median. In 11 temperatures of decomposition, many only bounds and none on Cu or Ni, it was off by 264 K (51%; +264 K), or 135 K (26%; +84 K) with graphite, against 66 K. Those figures count as 650 °C the 2 that didn't grow below that, and the 7 that didn't decompose (1 with graphite)."], "members": [{"member": "Ir(C2H4)2(acac)", "note": "None up to 923 K in RPBE. The cycles already deposit from 498 K in rev-vdW-DF2 (solid C), 473 K in r²SCAN+rVV10 (solid C) and 473 K in optB88-vdW (solid C), and only the favouring of that solid keeps this from counting. How much of it would form wasn't calculated. At 375 °C rev-vdW-DF2 favours solid C after Ir(C2H4)2(acac), by 1.10 eV an atom. The model keeps such atoms on top, for another dose to remove, so a real film may be less pure, or that solid. The precursor's carbon has no sink in the model's main runs, so any that stays shuts the face, and limits the growth by assumption. A lack of deposition by the precursor alone, or a window's upper end, is therefore no sign that it's stable. In the other limit, if its carbon can also become graphite with no barrier, which may be too easy, the precursor alone first goes on depositing at 150 °C in rev-vdW-DF2. Near or below the simulated amounts of NH*, DFT's layers rebuild the face or react, so their saturation is unsure, and a real face may go on reacting.", "rev-vdW-DF2": 598.0, "r²SCAN+rVV10": 623.0}, {"member": "Ir(C2H4)2Cp", "note": "None up to 923 K in RPBE. With shared crowding, 798 K. How much of it would form wasn't calculated. At 375 °C rev-vdW-DF2 favours solid C after Ir(C2H4)2Cp, by 0.78 eV an atom. The model keeps such atoms on top, for another dose to remove, so a real film may be less pure, or that solid. The precursor's carbon has no sink in the model's main runs, so any that stays shuts the face, and limits the growth by assumption. A lack of deposition by the precursor alone, or a window's upper end, is therefore no sign that it's stable. In the other limit, if its carbon can also become graphite with no barrier, which may be too easy, the precursor alone first goes on depositing at 400 °C in rev-vdW-DF2. Near or below the simulated amounts of NH*, DFT's layers rebuild the face or react, so their saturation is unsure, and a real face may go on reacting.", "rev-vdW-DF2": 623.0, "r²SCAN+rVV10": 673.0}, {"member": "Ir(CH2CHCH2)(CO)3", "note": "None up to 923 K in rev-vdW-DF2, r²SCAN+rVV10, optB88-vdW and RPBE. How much of it would form wasn't calculated. The precursor's carbon has no sink in the model's main runs, so any that stays shuts the face, and limits the growth by assumption. A lack of deposition by the precursor alone, or a window's upper end, is therefore no sign that it's stable. In the other limit, if its carbon can also become graphite with no barrier, which may be too easy, the precursor alone first goes on depositing at 75 °C in rev-vdW-DF2. Only thresholds tell the two apart, so it may still rise in step with the dose. Near or below the simulated amounts of NH*, DFT's layers rebuild the face or react, so their saturation is unsure, and a real face may go on reacting."}, {"member": "Ir(CH2CHCH2)3", "note": "None up to 923 K in r²SCAN+rVV10 and RPBE. How much of it would form wasn't calculated. At 375 °C rev-vdW-DF2 favours solid C after Ir(CH2CHCH2)3, by 1.14 eV an atom. The model keeps such atoms on top, for another dose to remove, so a real film may be less pure, or that solid. As the precursor lands, a ligand already lets go of much of its hold on the metal, so its binding includes that, and its first barriers aren't those of the whole molecule. Whether a search finds such a form is partly chance, and can make similar precursors' binding differ by over 2 eV. The precursor's carbon has no sink in the model's main runs, so any that stays shuts the face, and limits the growth by assumption. A lack of deposition by the precursor alone, or a window's upper end, is therefore no sign that it's stable. Near or below the simulated amounts of NH*, DFT's layers rebuild the face or react, so their saturation is unsure, and a real face may go on reacting.", "rev-vdW-DF2": 598.0}, {"member": "Ir(CH2CHCHCH2)Cp", "note": "None up to 923 K in RPBE. How much of it would form wasn't calculated. The precursor's carbon has no sink in the model's main runs, so any that stays shuts the face, and limits the growth by assumption. A lack of deposition by the precursor alone, or a window's upper end, is therefore no sign that it's stable. In the other limit, if its carbon can also become graphite with no barrier, which may be too easy, the precursor alone first goes on depositing at 475 °C in rev-vdW-DF2. Near or below the simulated amounts of NH*, DFT's layers rebuild the face or react, so their saturation is unsure, and a real face may go on reacting.", "rev-vdW-DF2": 698.0, "r²SCAN+rVV10": 673.0}, {"member": "Ir(EtCp)(CO)2", "note": "None up to 923 K in optB88-vdW and RPBE. With shared crowding, none. How much of it would form wasn't calculated. At 400 °C rev-vdW-DF2 favours solid C after Ir(EtCp)(CO)2, by 0.99 eV an atom. The model keeps such atoms on top, for another dose to remove, so a real film may be less pure, or that solid. At 600 to 650 °C in r²SCAN+rVV10 the deposit rises in step with the precursor's dose, though the precursor alone deposits almost nothing. That run has only the shared steps, and may crowd the precursor's own O, N or Si differently, so either result may be false. As the precursor lands, a ligand already lets go of much of its hold on the metal, so its binding includes that, and its first barriers aren't those of the whole molecule. Whether a search finds such a form is partly chance, and can make similar precursors' binding differ by over 2 eV. The precursor's carbon has no sink in the model's main runs, so any that stays shuts the face, and limits the growth by assumption. A lack of deposition by the precursor alone, or a window's upper end, is therefore no sign that it's stable. In the other limit, if its carbon can also become graphite with no barrier, which may be too easy, the precursor alone first goes on depositing at 225 °C in rev-vdW-DF2. Growth counts as self-limited at 325 °C in optB88-vdW, though it's unlimited at a lower temperature. Only thresholds tell the two apart, so it may still rise in step with the dose. At 350 °C in rev-vdW-DF2 the cycles don't settle, but swing, and their mean is given. Such swings need the model's uniform layer, and may not be real. Near or below the simulated amounts of NH*, DFT's layers rebuild the face or react, so their saturation is unsure, and a real face may go on reacting.", "rev-vdW-DF2": 648.0, "r²SCAN+rVV10": 698.0}, {"member": "Ir(EtCp)(chd)", "note": "None up to 923 K in RPBE. With shared crowding, 823 K. How much of it would form wasn't calculated. At 375 °C rev-vdW-DF2 favours solid C after Ir(EtCp)(chd), by 0.67 eV an atom. The model keeps such atoms on top, for another dose to remove, so a real film may be less pure, or that solid. The precursor's carbon has no sink in the model's main runs, so any that stays shuts the face, and limits the growth by assumption. A lack of deposition by the precursor alone, or a window's upper end, is therefore no sign that it's stable. In the other limit, if its carbon can also become graphite with no barrier, which may be too easy, the precursor alone first goes on depositing at 350 °C in rev-vdW-DF2. Near or below the simulated amounts of NH*, DFT's layers rebuild the face or react, so their saturation is unsure, and a real face may go on reacting.", "rev-vdW-DF2": 623.0, "r²SCAN+rVV10": 673.0}, {"member": "Ir(EtCp)(cod)", "note": "None up to 923 K in RPBE. With shared crowding, 823 K. How much of it would form wasn't calculated. At 400 °C rev-vdW-DF2 favours solid C after Ir(EtCp)(cod), by 0.69 eV an atom. The model keeps such atoms on top, for another dose to remove, so a real film may be less pure, or that solid. The precursor's carbon has no sink in the model's main runs, so any that stays shuts the face, and limits the growth by assumption. A lack of deposition by the precursor alone, or a window's upper end, is therefore no sign that it's stable. In the other limit, if its carbon can also become graphite with no barrier, which may be too easy, the precursor alone first goes on depositing at 350 °C in rev-vdW-DF2. At 375 to 425 °C in optB88-vdW the cycles don't settle, but swing, and their mean is given. Such swings need the model's uniform layer, and may not be real. Near or below the simulated amounts of NH*, DFT's layers rebuild the face or react, so their saturation is unsure, and a real face may go on reacting.", "rev-vdW-DF2": 648.0, "r²SCAN+rVV10": 723.0}, {"member": "Ir(Me-amd)(CO)2", "note": "With shared crowding, none. The cycles already deposit from 448 K in rev-vdW-DF2 (solid C), 473 K in r²SCAN+rVV10 (solid C), 448 K in optB88-vdW (solid C) and 473 K in RPBE (solid C), and only the favouring of that solid keeps this from counting. How much of it would form wasn't calculated. At 275 °C rev-vdW-DF2 favours solid C after Ir(Me-amd)(CO)2, by 0.91 eV an atom. The model keeps such atoms on top, for another dose to remove, so a real film may be less pure, or that solid. The precursor's carbon has no sink in the model's main runs, so any that stays shuts the face, and limits the growth by assumption. A lack of deposition by the precursor alone, or a window's upper end, is therefore no sign that it's stable. Only thresholds tell the two apart, so it may still rise in step with the dose. Near or below the simulated amounts of NH*, DFT's layers rebuild the face or react, so their saturation is unsure, and a real face may go on reacting.", "rev-vdW-DF2": 498.0, "r²SCAN+rVV10": 523.0, "RPBE": 523.0}, {"member": "Ir(MeCp)(chd)", "note": "None up to 923 K in RPBE. With shared crowding, 823 K. How much of it would form wasn't calculated. At 400 °C rev-vdW-DF2 favours solid C after Ir(MeCp)(chd), by 0.67 eV an atom. The model keeps such atoms on top, for another dose to remove, so a real film may be less pure, or that solid. The precursor's carbon has no sink in the model's main runs, so any that stays shuts the face, and limits the growth by assumption. A lack of deposition by the precursor alone, or a window's upper end, is therefore no sign that it's stable. In the other limit, if its carbon can also become graphite with no barrier, which may be too easy, the precursor alone first goes on depositing at 425 °C in rev-vdW-DF2. Near or below the simulated amounts of NH*, DFT's layers rebuild the face or react, so their saturation is unsure, and a real face may go on reacting.", "rev-vdW-DF2": 648.0, "r²SCAN+rVV10": 673.0}, {"member": "Ir(MeCp)(cod)", "note": "None up to 923 K in RPBE. With shared crowding, 848 K. How much of it would form wasn't calculated. At 375 °C, in most or all of the last cycles, rev-vdW-DF2 favours solid C after Ir(MeCp)(cod), by 0.69 eV an atom. The model keeps such atoms on top, for another dose to remove, so a real film may be less pure, or that solid. The precursor's carbon has no sink in the model's main runs, so any that stays shuts the face, and limits the growth by assumption. A lack of deposition by the precursor alone, or a window's upper end, is therefore no sign that it's stable. In the other limit, if its carbon can also become graphite with no barrier, which may be too easy, the precursor alone first goes on depositing at 400 °C in rev-vdW-DF2. At 375 to 400 °C in rev-vdW-DF2; 400 °C in r²SCAN+rVV10; 400 °C in optB88-vdW the cycles don't settle, but swing, and their mean is given. Such swings need the model's uniform layer, and may not be real. Near or below the simulated amounts of NH*, DFT's layers rebuild the face or react, so their saturation is unsure, and a real face may go on reacting.", "rev-vdW-DF2": 648.0, "r²SCAN+rVV10": 698.0}, {"member": "Ir(acac)(CO)2", "note": "None up to 923 K in rev-vdW-DF2. The cycles already deposit from 498 K in rev-vdW-DF2 (solid C), 473 K in r²SCAN+rVV10 (solid C) and 498 K in optB88-vdW (solid C), and only the favouring of that solid keeps this from counting. How much of it would form wasn't calculated. The precursor's carbon has no sink in the model's main runs, so any that stays shuts the face, and limits the growth by assumption. A lack of deposition by the precursor alone, or a window's upper end, is therefore no sign that it's stable. Near or below the simulated amounts of NH*, DFT's layers rebuild the face or react, so their saturation is unsure, and a real face may go on reacting.", "r²SCAN+rVV10": 623.0, "RPBE": 573.0}, {"member": "Ir(acac)3", "note": "None up to 923 K in RPBE. How much of it would form wasn't calculated. At 350 °C rev-vdW-DF2 favours solid C after Ir(acac)3, by 0.85 eV an atom. The model keeps such atoms on top, for another dose to remove, so a real film may be less pure, or that solid. The precursor's carbon has no sink in the model's main runs, so any that stays shuts the face, and limits the growth by assumption. A lack of deposition by the precursor alone, or a window's upper end, is therefore no sign that it's stable. In the other limit, if its carbon can also become graphite with no barrier, which may be too easy, the precursor alone first goes on depositing at 225 °C in rev-vdW-DF2. At 225 °C in optB88-vdW the cycles don't settle, but swing, and their mean is given. Such swings need the model's uniform layer, and may not be real. Near or below the simulated amounts of NH*, DFT's layers rebuild the face or react, so their saturation is unsure, and a real face may go on reacting.", "rev-vdW-DF2": 573.0, "r²SCAN+rVV10": 623.0}, {"member": "Ir(cod)Cp", "note": "None up to 923 K in RPBE. With shared crowding, 798 K. How much of it would form wasn't calculated. The precursor's carbon has no sink in the model's main runs, so any that stays shuts the face, and limits the growth by assumption. A lack of deposition by the precursor alone, or a window's upper end, is therefore no sign that it's stable. In the other limit, if its carbon can also become graphite with no barrier, which may be too easy, the precursor alone first goes on depositing at 450 °C in rev-vdW-DF2. At 400 °C in rev-vdW-DF2; 400 °C in optB88-vdW the cycles don't settle, but swing, and their mean is given. Such swings need the model's uniform layer, and may not be real. Near or below the simulated amounts of NH*, DFT's layers rebuild the face or react, so their saturation is unsure, and a real face may go on reacting.", "rev-vdW-DF2": 698.0, "r²SCAN+rVV10": 748.0}, {"member": "Ir(hfac)(CO)2", "note": "None up to 923 K in RPBE. With shared crowding, 773 K. The cycles already deposit from 473 K in rev-vdW-DF2 (solid C), 473 K in r²SCAN+rVV10 (solid C) and 473 K in optB88-vdW (solid C), and only the favouring of that solid keeps this from counting. How much of it would form wasn't calculated. At 350 °C rev-vdW-DF2 favours solid C after Ir(hfac)(CO)2, by 0.79 eV an atom. The model keeps such atoms on top, for another dose to remove, so a real film may be less pure, or that solid. The precursor's carbon has no sink in the model's main runs, so any that stays shuts the face, and limits the growth by assumption. A lack of deposition by the precursor alone, or a window's upper end, is therefore no sign that it's stable. In the other limit, if its carbon can also become graphite with no barrier, which may be too easy, the precursor alone still stops up to 650 °C in rev-vdW-DF2. Other residues, or fragments that don't reach bare C, can still shut the face, so that is no sign of stability either. Near or below the simulated amounts of NH*, DFT's layers rebuild the face or react, so their saturation is unsure, and a real face may go on reacting.", "rev-vdW-DF2": 573.0, "r²SCAN+rVV10": 623.0}, {"member": "IrCl(CO)3", "note": "With shared crowding, 423 K. The precursor's carbon has no sink in the model's main runs, so any that stays shuts the face, and limits the growth by assumption. A lack of deposition by the precursor alone, or a window's upper end, is therefore no sign that it's stable. IrCl3 (which is assumed to be as volatile as IrI3) leaves as fast as its vapour pressure in the model allows at 525 to 600 °C in rev-vdW-DF2; 575 to 650 °C in r²SCAN+rVV10; 550 to 650 °C in optB88-vdW. That rate is an upper bound, and the pressure can be several powers of ten off, so any etching, onset or end of growth there is unsure. Near or below the simulated amounts of NH*, DFT's layers rebuild the face or react, so their saturation is unsure, and a real face may go on reacting.", "rev-vdW-DF2": 373.0, "r²SCAN+rVV10": 398.0, "RPBE": 473.0}, {"member": "IrCl3", "note": "With shared crowding, 423 K. In rev-vdW-DF2, if it is as volatile as IrI3, IrCl3's dose is over 10,000 times its vapour pressure at 50 to 600 °C, so it would probably just condense there. The model doesn't let it, so any growth there may be false. Near or below the simulated amounts of NH*, DFT's layers rebuild the face or react, so their saturation is unsure, and a real face may go on reacting.", "rev-vdW-DF2": 373.0, "r²SCAN+rVV10": 398.0, "RPBE": 473.0}, {"member": "IrCp(CO)2", "note": "With shared crowding, 798 K. How much of it would form wasn't calculated. At 425 °C rev-vdW-DF2 favours solid C after IrCp(CO)2, by 1.33 eV an atom. The model keeps such atoms on top, for another dose to remove, so a real film may be less pure, or that solid. As the precursor lands, a ligand already lets go of much of its hold on the metal, so its binding includes that, and its first barriers aren't those of the whole molecule. Whether a search finds such a form is partly chance, and can make similar precursors' binding differ by over 2 eV. The precursor's carbon has no sink in the model's main runs, so any that stays shuts the face, and limits the growth by assumption. A lack of deposition by the precursor alone, or a window's upper end, is therefore no sign that it's stable. In the other limit, if its carbon can also become graphite with no barrier, which may be too easy, the precursor alone first goes on depositing at 450 °C in rev-vdW-DF2. Near or below the simulated amounts of NH*, DFT's layers rebuild the face or react, so their saturation is unsure, and a real face may go on reacting.", "rev-vdW-DF2": 698.0, "r²SCAN+rVV10": 673.0, "RPBE": 673.0}, {"member": "IrF6", "note": "None up to 923 K in RPBE. With shared crowding, 823 K. IrF4 leaves as fast as its vapour pressure in the model allows at 75 °C in r²SCAN+rVV10; 50 °C in optB88-vdW. That rate is an upper bound, and the pressure can be several powers of ten off, so any etching, onset or end of growth there is unsure. Up to 400 °C the film is etched as IrF4 in only some functionals (350 to 400 °C in RPBE), so that may be their error. Whether the film grows up to 400 °C in rev-vdW-DF2 is reversed if a metal atom can join or leave the film with one halogen, as at a kink. Near or below the simulated amounts of NH*, DFT's layers rebuild the face or react, so their saturation is unsure, and a real face may go on reacting.", "rev-vdW-DF2": 773.0, "r²SCAN+rVV10": 823.0}, {"member": "IrH(CO)4", "note": "The precursor's carbon has no sink in the model's main runs, so any that stays shuts the face, and limits the growth by assumption. A lack of deposition by the precursor alone, or a window's upper end, is therefore no sign that it's stable. In the other limit, if its carbon can also become graphite with no barrier, which may be too easy, the precursor alone first goes on depositing at 75 °C in rev-vdW-DF2. Near or below the simulated amounts of NH*, DFT's layers rebuild the face or react, so their saturation is unsure, and a real face may go on reacting.", "rev-vdW-DF2": 348.0, "r²SCAN+rVV10": 373.0, "RPBE": 348.0}, {"member": "IrH(PF3)4", "note": "None up to 923 K in rev-vdW-DF2, optB88-vdW and RPBE. Growth counts as self-limited at 400 °C in r²SCAN+rVV10, though it's unlimited at a lower temperature. Only thresholds tell the two apart, so it may still rise in step with the dose. Near or below the simulated amounts of NH*, DFT's layers rebuild the face or react, so their saturation is unsure, and a real face may go on reacting.", "r²SCAN+rVV10": 373.0}]}, {"quantity": "the lowest temperature at which the precursor by itself goes on depositing its metal, or a carbide, nitride, oxide or phosphide of it, in K", "methods_and_checks": ["Our own mean-field simulations of thermal ALD on one face of the film, every 25 °C from 50 to 650 °C, with rate constants from plane-wave DFT: rev-vdW-DF2's structures and vibrations, and each functional's single points. The model has only the film's own surface and buries free carbon only where a quantity says so, so it can miss the decomposition that ends a real window. It assumes that by-products never return, so that an uphill cycle can run, that a dose of Si or B limits itself, and that just one layer of a compound film can react in a cycle, and mixes freely. It also assumes that H and a co-reactant's own species don't crowd the precursor's, though in DFT's layers they do. Many windows rest on that, so a note gives rev-vdW-DF2's value with shared crowding where it differs. Each cycle has its own list of steps, whose choice can change a carbon-bearing precursor's growth hundreds of times, and decide whether there is any. A full layer can jam, since a step's products need their whole size in it, which can give a false lack of growth. Growth counts as the film's where it's near its composition, the precursor doesn't go on depositing with its residues, and no one foreign solid stays favoured, with over one atom a nm² of its foreign elements on the face, through all the doses (in unlimited growth, the precursor's) of the last cycle, or of most of the last ones where they swing. One usually is after some dose, so a real film may be impure. Growth doesn't count as self-limited where a longer dose of the precursor, or of a co-reactant with Al or Zn, was found to raise the deposit steeply, to several layers. All four functionals put every checked deposition from a halide, a carbonyl or RuO4 too far uphill, by about half of its enthalpy's mean size, so a lack of growth, or etching, may be false even where they agree. This model missed our pass mark against published processes (70% of each outcome right, and temperatures within 50 K, better than guessing their median and 75% in order). So did an earlier version, whose cases guided its changes. It ran at its own doses, on flat faces, and is fitted to no case, but wasn't built blind to any. Growth counted, self-limited or not, at any temperature that the paper tried, unless one foreign solid stayed favoured. The figures are rev-vdW-DF2's. Its new cases are too few for a pass. Of 6 processes that grew the metal, it grew it in 3, but all of those are just old cases with one more dose. In 6 that grew an oxide or a nitride, it grew no metal, but nothing else either. For 7 precursors, its temperatures of decomposition were a mean 219 K from the published ones (42% of the absolute temperature; +162 K with its sign), or 120 K (23%; +40 K) if their carbon can become graphite, against 85 K for guessing their median. Many of the published ones are only upper bounds, and one is disputed. On the old cases, which are no test of the changes, it grew the metal in 19 of the 24 that did (RPBE in 4, and rev-vdW-DF2 in 2 if every adsorbate crowds every other), and wrongly in 3 of the 11 that didn't. It was off by 78 K (16%; +58 K) in 18 lowest reported temperatures of growth, against 47 K for guessing, and by 267 K (50%; +255 K) in 8 of decomposition, or 126 K (24%; +37 K) with graphite, against 86 K. Temperatures outside 50 to 650 °C count as those ends, and without graphite 9 of the 15 precursors didn't decompose below 650 °C. Most of the processes that grew the metal burn the ligands of Ru, Rh or Ir, and none confirms the model's growth from a chloride, or of a silicide or an aluminide. The model also missed our pass mark on published processes for Co, Cu, Ni, Pt, W and four nitrides, with no silicide or aluminide among them. They were listed beforehand, but the model was then changed after runs on closely related cycles, and a few weren't calculated. In rev-vdW-DF2 it grew the metal in 13 of 15 that did (7 if every adsorbate crowds every other, and 4 in RPBE), though two of those were only a Cu precursor's own decomposition. The count stayed at 13 until more of nitrogen's steps were added, which made it 14, but that came after these results had been seen, so the gain is no test. It grew the metal in just 2 of 12 more that had been set aside as poorer tests. It grew a conducting nitride in 2 of 10 that did, and only from 450 °C. Of 28 that gave an oxide, another nitride or nothing, it wrongly grew the conductor in 11 (4 with that crowding), and nothing in 14. With O₂ or O₃ as the only co-reactant, all 12 processes of Co, Cu, Ni and W really gave oxides, but it gave the metal in 7. It was off by a mean 122 K (23% of the absolute temperature; +89 K with its sign) in 11 lowest reported temperatures of growth, most of all on the nitrides, against 79 K for guessing their median. In 11 temperatures of decomposition, many only bounds and none on Cu or Ni, it was off by 264 K (51%; +264 K), or 135 K (26%; +84 K) with graphite, against 66 K. Those figures count as 650 °C the 2 that didn't grow below that, and the 7 that didn't decompose (1 with graphite)."], "members": [{"member": "Ir(C2H4)2(acac)", "note": "No temperature can be given in RPBE. The precursor's carbon has no sink in the model's main runs, so any that stays shuts the face, and limits the growth by assumption. A lack of deposition by the precursor alone, or a window's upper end, is therefore no sign that it's stable. In the other limit, if its carbon can also become graphite with no barrier, which may be too easy, the precursor alone first goes on depositing at 150 °C in rev-vdW-DF2.", "rev-vdW-DF2": 623.0, "r²SCAN+rVV10": 648.0, "optB88-vdW": 598.0}, {"member": "Ir(C2H4)2Cp", "note": "No temperature can be given in rev-vdW-DF2, r²SCAN+rVV10, optB88-vdW and RPBE. The precursor's carbon has no sink in the model's main runs, so any that stays shuts the face, and limits the growth by assumption. A lack of deposition by the precursor alone, or a window's upper end, is therefore no sign that it's stable. In the other limit, if its carbon can also become graphite with no barrier, which may be too easy, the precursor alone first goes on depositing at 400 °C in rev-vdW-DF2."}, {"member": "Ir(CH2CHCH2)(CO)3", "note": "The precursor's carbon has no sink in the model's main runs, so any that stays shuts the face, and limits the growth by assumption. A lack of deposition by the precursor alone, or a window's upper end, is therefore no sign that it's stable. In the other limit, if its carbon can also become graphite with no barrier, which may be too easy, the precursor alone first goes on depositing at 75 °C in rev-vdW-DF2.", "rev-vdW-DF2": 348.0, "r²SCAN+rVV10": 373.0, "optB88-vdW": 348.0, "RPBE": 473.0}, {"member": "Ir(CH2CHCH2)3", "note": "No temperature can be given in RPBE. With shared crowding, 623 K. As the precursor lands, a ligand already lets go of much of its hold on the metal, so its binding includes that, and its first barriers aren't those of the whole molecule. Whether a search finds such a form is partly chance, and can make similar precursors' binding differ by over 2 eV. The precursor's carbon has no sink in the model's main runs, so any that stays shuts the face, and limits the growth by assumption. A lack of deposition by the precursor alone, or a window's upper end, is therefore no sign that it's stable.", "rev-vdW-DF2": 673.0, "r²SCAN+rVV10": 573.0, "optB88-vdW": 648.0}, {"member": "Ir(CH2CHCHCH2)Cp", "note": "No temperature can be given in RPBE. With shared crowding, 773 K. The precursor's carbon has no sink in the model's main runs, so any that stays shuts the face, and limits the growth by assumption. A lack of deposition by the precursor alone, or a window's upper end, is therefore no sign that it's stable. In the other limit, if its carbon can also become graphite with no barrier, which may be too easy, the precursor alone first goes on depositing at 475 °C in rev-vdW-DF2.", "rev-vdW-DF2": 848.0, "r²SCAN+rVV10": 873.0, "optB88-vdW": 848.0}, {"member": "Ir(EtCp)(CO)2", "note": "No temperature can be given in r²SCAN+rVV10. At 600 to 650 °C in r²SCAN+rVV10 the deposit rises in step with the precursor's dose, though the precursor alone deposits almost nothing. That run has only the shared steps, and may crowd the precursor's own O, N or Si differently, so either result may be false. As the precursor lands, a ligand already lets go of much of its hold on the metal, so its binding includes that, and its first barriers aren't those of the whole molecule. Whether a search finds such a form is partly chance, and can make similar precursors' binding differ by over 2 eV. The precursor's carbon has no sink in the model's main runs, so any that stays shuts the face, and limits the growth by assumption. A lack of deposition by the precursor alone, or a window's upper end, is therefore no sign that it's stable. In the other limit, if its carbon can also become graphite with no barrier, which may be too easy, the precursor alone first goes on depositing at 225 °C in rev-vdW-DF2.", "rev-vdW-DF2": 523.0, "optB88-vdW": 473.0, "RPBE": 598.0}, {"member": "Ir(EtCp)(chd)", "note": "No temperature can be given in rev-vdW-DF2, r²SCAN+rVV10, optB88-vdW and RPBE. The precursor's carbon has no sink in the model's main runs, so any that stays shuts the face, and limits the growth by assumption. A lack of deposition by the precursor alone, or a window's upper end, is therefore no sign that it's stable. In the other limit, if its carbon can also become graphite with no barrier, which may be too easy, the precursor alone first goes on depositing at 350 °C in rev-vdW-DF2."}, {"member": "Ir(EtCp)(cod)", "note": "No temperature can be given in rev-vdW-DF2, r²SCAN+rVV10, optB88-vdW and RPBE. The precursor's carbon has no sink in the model's main runs, so any that stays shuts the face, and limits the growth by assumption. A lack of deposition by the precursor alone, or a window's upper end, is therefore no sign that it's stable. In the other limit, if its carbon can also become graphite with no barrier, which may be too easy, the precursor alone first goes on depositing at 350 °C in rev-vdW-DF2."}, {"member": "Ir(Me-amd)(CO)2", "note": "With shared crowding, 398 K. The precursor's carbon has no sink in the model's main runs, so any that stays shuts the face, and limits the growth by assumption. A lack of deposition by the precursor alone, or a window's upper end, is therefore no sign that it's stable. Near or below the simulated amounts of NH*, DFT's layers rebuild the face or react, so their saturation is unsure, and a real face may go on reacting.", "rev-vdW-DF2": 523.0, "r²SCAN+rVV10": 548.0, "optB88-vdW": 448.0, "RPBE": 473.0}, {"member": "Ir(MeCp)(chd)", "note": "No temperature can be given in rev-vdW-DF2, r²SCAN+rVV10, optB88-vdW and RPBE. The precursor's carbon has no sink in the model's main runs, so any that stays shuts the face, and limits the growth by assumption. A lack of deposition by the precursor alone, or a window's upper end, is therefore no sign that it's stable. In the other limit, if its carbon can also become graphite with no barrier, which may be too easy, the precursor alone first goes on depositing at 425 °C in rev-vdW-DF2."}, {"member": "Ir(MeCp)(cod)", "note": "No temperature can be given in rev-vdW-DF2, r²SCAN+rVV10, optB88-vdW and RPBE. The precursor's carbon has no sink in the model's main runs, so any that stays shuts the face, and limits the growth by assumption. A lack of deposition by the precursor alone, or a window's upper end, is therefore no sign that it's stable. In the other limit, if its carbon can also become graphite with no barrier, which may be too easy, the precursor alone first goes on depositing at 400 °C in rev-vdW-DF2."}, {"member": "Ir(acac)(CO)2", "note": "No temperature can be given in RPBE. The precursor's carbon has no sink in the model's main runs, so any that stays shuts the face, and limits the growth by assumption. A lack of deposition by the precursor alone, or a window's upper end, is therefore no sign that it's stable.", "rev-vdW-DF2": 573.0, "r²SCAN+rVV10": 598.0, "optB88-vdW": 573.0}, {"member": "Ir(acac)3", "note": "No temperature can be given in rev-vdW-DF2, r²SCAN+rVV10, optB88-vdW and RPBE. The precursor's carbon has no sink in the model's main runs, so any that stays shuts the face, and limits the growth by assumption. A lack of deposition by the precursor alone, or a window's upper end, is therefore no sign that it's stable. In the other limit, if its carbon can also become graphite with no barrier, which may be too easy, the precursor alone first goes on depositing at 225 °C in rev-vdW-DF2."}, {"member": "Ir(cod)Cp", "note": "No temperature can be given in rev-vdW-DF2, r²SCAN+rVV10, optB88-vdW and RPBE. With shared crowding, 923 K. The precursor's carbon has no sink in the model's main runs, so any that stays shuts the face, and limits the growth by assumption. A lack of deposition by the precursor alone, or a window's upper end, is therefore no sign that it's stable. In the other limit, if its carbon can also become graphite with no barrier, which may be too easy, the precursor alone first goes on depositing at 450 °C in rev-vdW-DF2."}, {"member": "Ir(hfac)(CO)2", "note": "No temperature can be given in rev-vdW-DF2, r²SCAN+rVV10, optB88-vdW and RPBE. The precursor's carbon has no sink in the model's main runs, so any that stays shuts the face, and limits the growth by assumption. A lack of deposition by the precursor alone, or a window's upper end, is therefore no sign that it's stable. In the other limit, if its carbon can also become graphite with no barrier, which may be too easy, the precursor alone still stops up to 650 °C in rev-vdW-DF2. Other residues, or fragments that don't reach bare C, can still shut the face, so that is no sign of stability either."}, {"member": "IrCl(CO)3", "note": "The precursor's carbon has no sink in the model's main runs, so any that stays shuts the face, and limits the growth by assumption. A lack of deposition by the precursor alone, or a window's upper end, is therefore no sign that it's stable. IrCl3 (which is assumed to be as volatile as IrI3) leaves as fast as its vapour pressure in the model allows at 525 to 600 °C in rev-vdW-DF2; 575 to 650 °C in r²SCAN+rVV10; 550 to 650 °C in optB88-vdW. That rate is an upper bound, and the pressure can be several powers of ten off, so any etching, onset or end of growth there is unsure.", "rev-vdW-DF2": 473.0, "r²SCAN+rVV10": 523.0, "optB88-vdW": 498.0, "RPBE": 498.0}, {"member": "IrCl3", "note": "In rev-vdW-DF2, if it is as volatile as IrI3, IrCl3's dose is over 10,000 times its vapour pressure at 50 to 600 °C, so it would probably just condense there. The model doesn't let it, so any growth there may be false.", "rev-vdW-DF2": 498.0, "r²SCAN+rVV10": 548.0, "optB88-vdW": 498.0, "RPBE": 498.0}, {"member": "IrCp(CO)2", "note": "No temperature can be given in rev-vdW-DF2, r²SCAN+rVV10, optB88-vdW and RPBE. As the precursor lands, a ligand already lets go of much of its hold on the metal, so its binding includes that, and its first barriers aren't those of the whole molecule. Whether a search finds such a form is partly chance, and can make similar precursors' binding differ by over 2 eV. The precursor's carbon has no sink in the model's main runs, so any that stays shuts the face, and limits the growth by assumption. A lack of deposition by the precursor alone, or a window's upper end, is therefore no sign that it's stable. In the other limit, if its carbon can also become graphite with no barrier, which may be too easy, the precursor alone first goes on depositing at 450 °C in rev-vdW-DF2."}, {"member": "IrF6", "note": "None up to 923 K in rev-vdW-DF2, r²SCAN+rVV10, optB88-vdW and RPBE."}, {"member": "IrH(CO)4", "note": "The precursor's carbon has no sink in the model's main runs, so any that stays shuts the face, and limits the growth by assumption. A lack of deposition by the precursor alone, or a window's upper end, is therefore no sign that it's stable. In the other limit, if its carbon can also become graphite with no barrier, which may be too easy, the precursor alone first goes on depositing at 75 °C in rev-vdW-DF2.", "rev-vdW-DF2": 348.0, "r²SCAN+rVV10": 373.0, "optB88-vdW": 348.0, "RPBE": 348.0}, {"member": "IrH(PF3)4", "note": "None up to 923 K in rev-vdW-DF2 and RPBE.", "r²SCAN+rVV10": 373.0, "optB88-vdW": 448.0}], "agreement": {"all methods but RPBE": {"on_each_member's_sign": {"agree": 11, "disagree": 0}, "on_each_pair's_order": {"agree": 39, "disagree": 2, "too_close_to_tell": 13}}, "all methods": {"on_each_member's_sign": {"agree": 11, "disagree": 0}, "on_each_pair's_order": {"agree": 36, "disagree": 2, "too_close_to_tell": 16}}, "rev-vdW-DF2 against optB88-vdW": {"on_each_member's_sign": {"agree": 10, "disagree": 0}, "on_each_pair's_order": {"agree": 37, "disagree": 1, "too_close_to_tell": 7}, "mean_difference": 15.0, "mean_absolute_difference_as_percent_of_the_mean_size": 3.8, "mean_absolute_difference_in_changes_between_members_as_percent_of_their_mean_size": 19.0}, "r²SCAN+rVV10 against optB88-vdW": {"on_each_member's_sign": {"agree": 10, "disagree": 0}, "on_each_pair's_order": {"agree": 33, "disagree": 1, "too_close_to_tell": 11}, "mean_difference": 17.5, "mean_absolute_difference_as_percent_of_the_mean_size": 9.0, "mean_absolute_difference_in_changes_between_members_as_percent_of_their_mean_size": 33.3}, "RPBE against optB88-vdW": {"on_each_member's_sign": {"agree": 6, "disagree": 0}, "on_each_pair's_order": {"agree": 5, "disagree": 0, "too_close_to_tell": 10}, "mean_difference": 45.8, "mean_absolute_difference_as_percent_of_the_mean_size": 10.5, "mean_absolute_difference_in_changes_between_members_as_percent_of_their_mean_size": 83.7}}}, {"quantity": "the lowest temperature at which one dose of the precursor by itself leaves a C atom a nm² in broken ligands, in K", "methods_and_checks": ["Our own mean-field simulations of thermal ALD on one face of the film, every 25 °C from 50 to 650 °C, with rate constants from plane-wave DFT: rev-vdW-DF2's structures and vibrations, and each functional's single points. The model has only the film's own surface and buries free carbon only where a quantity says so, so it can miss the decomposition that ends a real window. It assumes that by-products never return, so that an uphill cycle can run, that a dose of Si or B limits itself, and that just one layer of a compound film can react in a cycle, and mixes freely. It also assumes that H and a co-reactant's own species don't crowd the precursor's, though in DFT's layers they do. Many windows rest on that, so a note gives rev-vdW-DF2's value with shared crowding where it differs. Each cycle has its own list of steps, whose choice can change a carbon-bearing precursor's growth hundreds of times, and decide whether there is any. A full layer can jam, since a step's products need their whole size in it, which can give a false lack of growth. Growth counts as the film's where it's near its composition, the precursor doesn't go on depositing with its residues, and no one foreign solid stays favoured, with over one atom a nm² of its foreign elements on the face, through all the doses (in unlimited growth, the precursor's) of the last cycle, or of most of the last ones where they swing. One usually is after some dose, so a real film may be impure. Growth doesn't count as self-limited where a longer dose of the precursor, or of a co-reactant with Al or Zn, was found to raise the deposit steeply, to several layers. All four functionals put every checked deposition from a halide, a carbonyl or RuO4 too far uphill, by about half of its enthalpy's mean size, so a lack of growth, or etching, may be false even where they agree. This model missed our pass mark against published processes (70% of each outcome right, and temperatures within 50 K, better than guessing their median and 75% in order). So did an earlier version, whose cases guided its changes. It ran at its own doses, on flat faces, and is fitted to no case, but wasn't built blind to any. Growth counted, self-limited or not, at any temperature that the paper tried, unless one foreign solid stayed favoured. The figures are rev-vdW-DF2's. Its new cases are too few for a pass. Of 6 processes that grew the metal, it grew it in 3, but all of those are just old cases with one more dose. In 6 that grew an oxide or a nitride, it grew no metal, but nothing else either. For 7 precursors, its temperatures of decomposition were a mean 219 K from the published ones (42% of the absolute temperature; +162 K with its sign), or 120 K (23%; +40 K) if their carbon can become graphite, against 85 K for guessing their median. Many of the published ones are only upper bounds, and one is disputed. On the old cases, which are no test of the changes, it grew the metal in 19 of the 24 that did (RPBE in 4, and rev-vdW-DF2 in 2 if every adsorbate crowds every other), and wrongly in 3 of the 11 that didn't. It was off by 78 K (16%; +58 K) in 18 lowest reported temperatures of growth, against 47 K for guessing, and by 267 K (50%; +255 K) in 8 of decomposition, or 126 K (24%; +37 K) with graphite, against 86 K. Temperatures outside 50 to 650 °C count as those ends, and without graphite 9 of the 15 precursors didn't decompose below 650 °C. Most of the processes that grew the metal burn the ligands of Ru, Rh or Ir, and none confirms the model's growth from a chloride, or of a silicide or an aluminide. The model also missed our pass mark on published processes for Co, Cu, Ni, Pt, W and four nitrides, with no silicide or aluminide among them. They were listed beforehand, but the model was then changed after runs on closely related cycles, and a few weren't calculated. In rev-vdW-DF2 it grew the metal in 13 of 15 that did (7 if every adsorbate crowds every other, and 4 in RPBE), though two of those were only a Cu precursor's own decomposition. The count stayed at 13 until more of nitrogen's steps were added, which made it 14, but that came after these results had been seen, so the gain is no test. It grew the metal in just 2 of 12 more that had been set aside as poorer tests. It grew a conducting nitride in 2 of 10 that did, and only from 450 °C. Of 28 that gave an oxide, another nitride or nothing, it wrongly grew the conductor in 11 (4 with that crowding), and nothing in 14. With O₂ or O₃ as the only co-reactant, all 12 processes of Co, Cu, Ni and W really gave oxides, but it gave the metal in 7. It was off by a mean 122 K (23% of the absolute temperature; +89 K with its sign) in 11 lowest reported temperatures of growth, most of all on the nitrides, against 79 K for guessing their median. In 11 temperatures of decomposition, many only bounds and none on Cu or Ni, it was off by 264 K (51%; +264 K), or 135 K (26%; +84 K) with graphite, against 66 K. Those figures count as 650 °C the 2 that didn't grow below that, and the 7 that didn't decompose (1 with graphite)."], "members": [{"member": "Ir(C2H4)2(acac)", "note": "None up to 923 K in RPBE. Perhaps lower in rev-vdW-DF2, r²SCAN+rVV10 and optB88-vdW. The precursor's carbon has no sink in the model's main runs, so any that stays shuts the face, and limits the growth by assumption. A lack of deposition by the precursor alone, or a window's upper end, is therefore no sign that it's stable. In the other limit, if its carbon can also become graphite with no barrier, which may be too easy, the precursor alone first goes on depositing at 150 °C in rev-vdW-DF2."}, {"member": "Ir(C2H4)2Cp", "note": "None up to 923 K in RPBE. Perhaps lower in rev-vdW-DF2, r²SCAN+rVV10 and optB88-vdW. The precursor's carbon has no sink in the model's main runs, so any that stays shuts the face, and limits the growth by assumption. A lack of deposition by the precursor alone, or a window's upper end, is therefore no sign that it's stable. In the other limit, if its carbon can also become graphite with no barrier, which may be too easy, the precursor alone first goes on depositing at 400 °C in rev-vdW-DF2."}, {"member": "Ir(CH2CHCH2)(CO)3", "note": "Perhaps lower in rev-vdW-DF2, r²SCAN+rVV10 and optB88-vdW. With shared crowding, 398 K. The precursor's carbon has no sink in the model's main runs, so any that stays shuts the face, and limits the growth by assumption. A lack of deposition by the precursor alone, or a window's upper end, is therefore no sign that it's stable. In the other limit, if its carbon can also become graphite with no barrier, which may be too easy, the precursor alone first goes on depositing at 75 °C in rev-vdW-DF2.", "RPBE": 498.0}, {"member": "Ir(CH2CHCH2)3", "note": "None up to 923 K in RPBE. Perhaps lower in rev-vdW-DF2, r²SCAN+rVV10 and optB88-vdW. As the precursor lands, a ligand already lets go of much of its hold on the metal, so its binding includes that, and its first barriers aren't those of the whole molecule. Whether a search finds such a form is partly chance, and can make similar precursors' binding differ by over 2 eV. The precursor's carbon has no sink in the model's main runs, so any that stays shuts the face, and limits the growth by assumption. A lack of deposition by the precursor alone, or a window's upper end, is therefore no sign that it's stable."}, {"member": "Ir(CH2CHCHCH2)Cp", "note": "None up to 923 K in RPBE. Perhaps lower in rev-vdW-DF2, r²SCAN+rVV10 and optB88-vdW. The precursor's carbon has no sink in the model's main runs, so any that stays shuts the face, and limits the growth by assumption. A lack of deposition by the precursor alone, or a window's upper end, is therefore no sign that it's stable. In the other limit, if its carbon can also become graphite with no barrier, which may be too easy, the precursor alone first goes on depositing at 475 °C in rev-vdW-DF2."}, {"member": "Ir(EtCp)(CO)2", "note": "Perhaps lower in rev-vdW-DF2, r²SCAN+rVV10 and optB88-vdW. At 600 to 650 °C in r²SCAN+rVV10 the deposit rises in step with the precursor's dose, though the precursor alone deposits almost nothing. That run has only the shared steps, and may crowd the precursor's own O, N or Si differently, so either result may be false. As the precursor lands, a ligand already lets go of much of its hold on the metal, so its binding includes that, and its first barriers aren't those of the whole molecule. Whether a search finds such a form is partly chance, and can make similar precursors' binding differ by over 2 eV. The precursor's carbon has no sink in the model's main runs, so any that stays shuts the face, and limits the growth by assumption. A lack of deposition by the precursor alone, or a window's upper end, is therefore no sign that it's stable. In the other limit, if its carbon can also become graphite with no barrier, which may be too easy, the precursor alone first goes on depositing at 225 °C in rev-vdW-DF2.", "RPBE": 523.0}, {"member": "Ir(EtCp)(chd)", "note": "None up to 923 K in RPBE. Perhaps lower in rev-vdW-DF2, r²SCAN+rVV10 and optB88-vdW. The precursor's carbon has no sink in the model's main runs, so any that stays shuts the face, and limits the growth by assumption. A lack of deposition by the precursor alone, or a window's upper end, is therefore no sign that it's stable. In the other limit, if its carbon can also become graphite with no barrier, which may be too easy, the precursor alone first goes on depositing at 350 °C in rev-vdW-DF2."}, {"member": "Ir(EtCp)(cod)", "note": "None up to 923 K in RPBE. Perhaps lower in rev-vdW-DF2, r²SCAN+rVV10 and optB88-vdW. The precursor's carbon has no sink in the model's main runs, so any that stays shuts the face, and limits the growth by assumption. A lack of deposition by the precursor alone, or a window's upper end, is therefore no sign that it's stable. In the other limit, if its carbon can also become graphite with no barrier, which may be too easy, the precursor alone first goes on depositing at 350 °C in rev-vdW-DF2."}, {"member": "Ir(Me-amd)(CO)2", "note": "Perhaps lower in rev-vdW-DF2, r²SCAN+rVV10 and optB88-vdW. The precursor's carbon has no sink in the model's main runs, so any that stays shuts the face, and limits the growth by assumption. A lack of deposition by the precursor alone, or a window's upper end, is therefore no sign that it's stable. Near or below the simulated amounts of NH*, DFT's layers rebuild the face or react, so their saturation is unsure, and a real face may go on reacting.", "RPBE": 448.0}, {"member": "Ir(MeCp)(chd)", "note": "None up to 923 K in RPBE. Perhaps lower in rev-vdW-DF2, r²SCAN+rVV10 and optB88-vdW. The precursor's carbon has no sink in the model's main runs, so any that stays shuts the face, and limits the growth by assumption. A lack of deposition by the precursor alone, or a window's upper end, is therefore no sign that it's stable. In the other limit, if its carbon can also become graphite with no barrier, which may be too easy, the precursor alone first goes on depositing at 425 °C in rev-vdW-DF2."}, {"member": "Ir(MeCp)(cod)", "note": "None up to 923 K in RPBE. Perhaps lower in rev-vdW-DF2, r²SCAN+rVV10 and optB88-vdW. The precursor's carbon has no sink in the model's main runs, so any that stays shuts the face, and limits the growth by assumption. A lack of deposition by the precursor alone, or a window's upper end, is therefore no sign that it's stable. In the other limit, if its carbon can also become graphite with no barrier, which may be too easy, the precursor alone first goes on depositing at 400 °C in rev-vdW-DF2."}, {"member": "Ir(acac)(CO)2", "note": "None up to 923 K in RPBE. Perhaps lower in rev-vdW-DF2, r²SCAN+rVV10 and optB88-vdW. The precursor's carbon has no sink in the model's main runs, so any that stays shuts the face, and limits the growth by assumption. A lack of deposition by the precursor alone, or a window's upper end, is therefore no sign that it's stable."}, {"member": "Ir(acac)3", "note": "None up to 923 K in RPBE. Perhaps lower in rev-vdW-DF2, r²SCAN+rVV10 and optB88-vdW. The precursor's carbon has no sink in the model's main runs, so any that stays shuts the face, and limits the growth by assumption. A lack of deposition by the precursor alone, or a window's upper end, is therefore no sign that it's stable. In the other limit, if its carbon can also become graphite with no barrier, which may be too easy, the precursor alone first goes on depositing at 225 °C in rev-vdW-DF2."}, {"member": "Ir(cod)Cp", "note": "None up to 923 K in RPBE. Perhaps lower in rev-vdW-DF2, r²SCAN+rVV10 and optB88-vdW. The precursor's carbon has no sink in the model's main runs, so any that stays shuts the face, and limits the growth by assumption. A lack of deposition by the precursor alone, or a window's upper end, is therefore no sign that it's stable. In the other limit, if its carbon can also become graphite with no barrier, which may be too easy, the precursor alone first goes on depositing at 450 °C in rev-vdW-DF2."}, {"member": "Ir(hfac)(CO)2", "note": "None up to 923 K in RPBE. Perhaps lower in rev-vdW-DF2, r²SCAN+rVV10 and optB88-vdW. The precursor's carbon has no sink in the model's main runs, so any that stays shuts the face, and limits the growth by assumption. A lack of deposition by the precursor alone, or a window's upper end, is therefore no sign that it's stable. In the other limit, if its carbon can also become graphite with no barrier, which may be too easy, the precursor alone still stops up to 650 °C in rev-vdW-DF2. Other residues, or fragments that don't reach bare C, can still shut the face, so that is no sign of stability either."}, {"member": "IrCl(CO)3", "note": "None up to 923 K in rev-vdW-DF2, r²SCAN+rVV10, optB88-vdW and RPBE. The precursor's carbon has no sink in the model's main runs, so any that stays shuts the face, and limits the growth by assumption. A lack of deposition by the precursor alone, or a window's upper end, is therefore no sign that it's stable. IrCl3 (which is assumed to be as volatile as IrI3) leaves as fast as its vapour pressure in the model allows at 525 to 600 °C in rev-vdW-DF2; 575 to 650 °C in r²SCAN+rVV10; 550 to 650 °C in optB88-vdW. That rate is an upper bound, and the pressure can be several powers of ten off, so any etching, onset or end of growth there is unsure."}, {"member": "IrCp(CO)2", "note": "Perhaps lower in rev-vdW-DF2, r²SCAN+rVV10 and optB88-vdW. As the precursor lands, a ligand already lets go of much of its hold on the metal, so its binding includes that, and its first barriers aren't those of the whole molecule. Whether a search finds such a form is partly chance, and can make similar precursors' binding differ by over 2 eV. The precursor's carbon has no sink in the model's main runs, so any that stays shuts the face, and limits the growth by assumption. A lack of deposition by the precursor alone, or a window's upper end, is therefore no sign that it's stable. In the other limit, if its carbon can also become graphite with no barrier, which may be too easy, the precursor alone first goes on depositing at 450 °C in rev-vdW-DF2.", "RPBE": 598.0}, {"member": "IrH(CO)4", "note": "None up to 923 K in rev-vdW-DF2, r²SCAN+rVV10, optB88-vdW and RPBE. The precursor's carbon has no sink in the model's main runs, so any that stays shuts the face, and limits the growth by assumption. A lack of deposition by the precursor alone, or a window's upper end, is therefore no sign that it's stable. In the other limit, if its carbon can also become graphite with no barrier, which may be too easy, the precursor alone first goes on depositing at 75 °C in rev-vdW-DF2."}]}, {"quantity": "the lowest temperature at which the precursor by itself goes on depositing if its carbon can also become graphite with no barrier, in K", "methods_and_checks": ["Our own mean-field simulations of thermal ALD on one face of the film, every 25 °C from 50 to 650 °C, with rate constants from plane-wave DFT: rev-vdW-DF2's structures and vibrations, and each functional's single points. The model has only the film's own surface and buries free carbon only where a quantity says so, so it can miss the decomposition that ends a real window. It assumes that by-products never return, so that an uphill cycle can run, that a dose of Si or B limits itself, and that just one layer of a compound film can react in a cycle, and mixes freely. It also assumes that H and a co-reactant's own species don't crowd the precursor's, though in DFT's layers they do. Many windows rest on that, so a note gives rev-vdW-DF2's value with shared crowding where it differs. Each cycle has its own list of steps, whose choice can change a carbon-bearing precursor's growth hundreds of times, and decide whether there is any. A full layer can jam, since a step's products need their whole size in it, which can give a false lack of growth. Growth counts as the film's where it's near its composition, the precursor doesn't go on depositing with its residues, and no one foreign solid stays favoured, with over one atom a nm² of its foreign elements on the face, through all the doses (in unlimited growth, the precursor's) of the last cycle, or of most of the last ones where they swing. One usually is after some dose, so a real film may be impure. Growth doesn't count as self-limited where a longer dose of the precursor, or of a co-reactant with Al or Zn, was found to raise the deposit steeply, to several layers. All four functionals put every checked deposition from a halide, a carbonyl or RuO4 too far uphill, by about half of its enthalpy's mean size, so a lack of growth, or etching, may be false even where they agree. This model missed our pass mark against published processes (70% of each outcome right, and temperatures within 50 K, better than guessing their median and 75% in order). So did an earlier version, whose cases guided its changes. It ran at its own doses, on flat faces, and is fitted to no case, but wasn't built blind to any. Growth counted, self-limited or not, at any temperature that the paper tried, unless one foreign solid stayed favoured. The figures are rev-vdW-DF2's. Its new cases are too few for a pass. Of 6 processes that grew the metal, it grew it in 3, but all of those are just old cases with one more dose. In 6 that grew an oxide or a nitride, it grew no metal, but nothing else either. For 7 precursors, its temperatures of decomposition were a mean 219 K from the published ones (42% of the absolute temperature; +162 K with its sign), or 120 K (23%; +40 K) if their carbon can become graphite, against 85 K for guessing their median. Many of the published ones are only upper bounds, and one is disputed. On the old cases, which are no test of the changes, it grew the metal in 19 of the 24 that did (RPBE in 4, and rev-vdW-DF2 in 2 if every adsorbate crowds every other), and wrongly in 3 of the 11 that didn't. It was off by 78 K (16%; +58 K) in 18 lowest reported temperatures of growth, against 47 K for guessing, and by 267 K (50%; +255 K) in 8 of decomposition, or 126 K (24%; +37 K) with graphite, against 86 K. Temperatures outside 50 to 650 °C count as those ends, and without graphite 9 of the 15 precursors didn't decompose below 650 °C. Most of the processes that grew the metal burn the ligands of Ru, Rh or Ir, and none confirms the model's growth from a chloride, or of a silicide or an aluminide. The model also missed our pass mark on published processes for Co, Cu, Ni, Pt, W and four nitrides, with no silicide or aluminide among them. They were listed beforehand, but the model was then changed after runs on closely related cycles, and a few weren't calculated. In rev-vdW-DF2 it grew the metal in 13 of 15 that did (7 if every adsorbate crowds every other, and 4 in RPBE), though two of those were only a Cu precursor's own decomposition. The count stayed at 13 until more of nitrogen's steps were added, which made it 14, but that came after these results had been seen, so the gain is no test. It grew the metal in just 2 of 12 more that had been set aside as poorer tests. It grew a conducting nitride in 2 of 10 that did, and only from 450 °C. Of 28 that gave an oxide, another nitride or nothing, it wrongly grew the conductor in 11 (4 with that crowding), and nothing in 14. With O₂ or O₃ as the only co-reactant, all 12 processes of Co, Cu, Ni and W really gave oxides, but it gave the metal in 7. It was off by a mean 122 K (23% of the absolute temperature; +89 K with its sign) in 11 lowest reported temperatures of growth, most of all on the nitrides, against 79 K for guessing their median. In 11 temperatures of decomposition, many only bounds and none on Cu or Ni, it was off by 264 K (51%; +264 K), or 135 K (26%; +84 K) with graphite, against 66 K. Those figures count as 650 °C the 2 that didn't grow below that, and the 7 that didn't decompose (1 with graphite)."], "members": [{"member": "Ir(C2H4)2(acac)", "note": "No temperature can be given in RPBE. With shared crowding, 448 K. The precursor's carbon has no sink in the model's main runs, so any that stays shuts the face, and limits the growth by assumption. A lack of deposition by the precursor alone, or a window's upper end, is therefore no sign that it's stable. In the other limit, if its carbon can also become graphite with no barrier, which may be too easy, the precursor alone first goes on depositing at 150 °C in rev-vdW-DF2.", "rev-vdW-DF2": 423.0, "r²SCAN+rVV10": 473.0, "optB88-vdW": 423.0}, {"member": "Ir(C2H4)2Cp", "note": "No temperature can be given in RPBE. The precursor's carbon has no sink in the model's main runs, so any that stays shuts the face, and limits the growth by assumption. A lack of deposition by the precursor alone, or a window's upper end, is therefore no sign that it's stable. In the other limit, if its carbon can also become graphite with no barrier, which may be too easy, the precursor alone first goes on depositing at 400 °C in rev-vdW-DF2.", "rev-vdW-DF2": 673.0, "r²SCAN+rVV10": 698.0, "optB88-vdW": 673.0}, {"member": "Ir(CH2CHCH2)(CO)3", "note": "The precursor's carbon has no sink in the model's main runs, so any that stays shuts the face, and limits the growth by assumption. A lack of deposition by the precursor alone, or a window's upper end, is therefore no sign that it's stable. In the other limit, if its carbon can also become graphite with no barrier, which may be too easy, the precursor alone first goes on depositing at 75 °C in rev-vdW-DF2.", "rev-vdW-DF2": 348.0, "r²SCAN+rVV10": 373.0, "optB88-vdW": 348.0, "RPBE": 473.0}, {"member": "Ir(CH2CHCH2)3", "note": "No temperature can be given in RPBE. As the precursor lands, a ligand already lets go of much of its hold on the metal, so its binding includes that, and its first barriers aren't those of the whole molecule. Whether a search finds such a form is partly chance, and can make similar precursors' binding differ by over 2 eV. The precursor's carbon has no sink in the model's main runs, so any that stays shuts the face, and limits the growth by assumption. A lack of deposition by the precursor alone, or a window's upper end, is therefore no sign that it's stable.", "rev-vdW-DF2": 473.0, "r²SCAN+rVV10": 523.0, "optB88-vdW": 473.0}, {"member": "Ir(CH2CHCHCH2)Cp", "note": "No temperature can be given in RPBE. The precursor's carbon has no sink in the model's main runs, so any that stays shuts the face, and limits the growth by assumption. A lack of deposition by the precursor alone, or a window's upper end, is therefore no sign that it's stable. In the other limit, if its carbon can also become graphite with no barrier, which may be too easy, the precursor alone first goes on depositing at 475 °C in rev-vdW-DF2.", "rev-vdW-DF2": 748.0, "r²SCAN+rVV10": 773.0, "optB88-vdW": 748.0}, {"member": "Ir(EtCp)(CO)2", "note": "At 600 to 650 °C in r²SCAN+rVV10 the deposit rises in step with the precursor's dose, though the precursor alone deposits almost nothing. That run has only the shared steps, and may crowd the precursor's own O, N or Si differently, so either result may be false. As the precursor lands, a ligand already lets go of much of its hold on the metal, so its binding includes that, and its first barriers aren't those of the whole molecule. Whether a search finds such a form is partly chance, and can make similar precursors' binding differ by over 2 eV. The precursor's carbon has no sink in the model's main runs, so any that stays shuts the face, and limits the growth by assumption. A lack of deposition by the precursor alone, or a window's upper end, is therefore no sign that it's stable. In the other limit, if its carbon can also become graphite with no barrier, which may be too easy, the precursor alone first goes on depositing at 225 °C in rev-vdW-DF2.", "rev-vdW-DF2": 498.0, "r²SCAN+rVV10": 573.0, "optB88-vdW": 473.0, "RPBE": 598.0}, {"member": "Ir(EtCp)(chd)", "note": "No temperature can be given in RPBE. The precursor's carbon has no sink in the model's main runs, so any that stays shuts the face, and limits the growth by assumption. A lack of deposition by the precursor alone, or a window's upper end, is therefore no sign that it's stable. In the other limit, if its carbon can also become graphite with no barrier, which may be too easy, the precursor alone first goes on depositing at 350 °C in rev-vdW-DF2.", "rev-vdW-DF2": 623.0, "r²SCAN+rVV10": 673.0, "optB88-vdW": 623.0}, {"member": "Ir(EtCp)(cod)", "note": "No temperature can be given in RPBE. The precursor's carbon has no sink in the model's main runs, so any that stays shuts the face, and limits the growth by assumption. A lack of deposition by the precursor alone, or a window's upper end, is therefore no sign that it's stable. In the other limit, if its carbon can also become graphite with no barrier, which may be too easy, the precursor alone first goes on depositing at 350 °C in rev-vdW-DF2.", "rev-vdW-DF2": 623.0, "r²SCAN+rVV10": 698.0, "optB88-vdW": 623.0}, {"member": "Ir(Me-amd)(CO)2", "note": "With shared crowding, 398 K. The precursor's carbon has no sink in the model's main runs, so any that stays shuts the face, and limits the growth by assumption. A lack of deposition by the precursor alone, or a window's upper end, is therefore no sign that it's stable. Near or below the simulated amounts of NH*, DFT's layers rebuild the face or react, so their saturation is unsure, and a real face may go on reacting.", "rev-vdW-DF2": 448.0, "r²SCAN+rVV10": 498.0, "optB88-vdW": 448.0, "RPBE": 473.0}, {"member": "Ir(MeCp)(chd)", "note": "No temperature can be given in RPBE. The precursor's carbon has no sink in the model's main runs, so any that stays shuts the face, and limits the growth by assumption. A lack of deposition by the precursor alone, or a window's upper end, is therefore no sign that it's stable. In the other limit, if its carbon can also become graphite with no barrier, which may be too easy, the precursor alone first goes on depositing at 425 °C in rev-vdW-DF2.", "rev-vdW-DF2": 698.0, "r²SCAN+rVV10": 748.0, "optB88-vdW": 673.0}, {"member": "Ir(MeCp)(cod)", "note": "No temperature can be given in RPBE. The precursor's carbon has no sink in the model's main runs, so any that stays shuts the face, and limits the growth by assumption. A lack of deposition by the precursor alone, or a window's upper end, is therefore no sign that it's stable. In the other limit, if its carbon can also become graphite with no barrier, which may be too easy, the precursor alone first goes on depositing at 400 °C in rev-vdW-DF2.", "rev-vdW-DF2": 673.0, "r²SCAN+rVV10": 673.0, "optB88-vdW": 773.0}, {"member": "Ir(acac)(CO)2", "note": "The precursor's carbon has no sink in the model's main runs, so any that stays shuts the face, and limits the growth by assumption. A lack of deposition by the precursor alone, or a window's upper end, is therefore no sign that it's stable.", "rev-vdW-DF2": 448.0, "r²SCAN+rVV10": 473.0, "optB88-vdW": 448.0, "RPBE": 523.0}, {"member": "Ir(acac)3", "note": "No temperature can be given in RPBE. The precursor's carbon has no sink in the model's main runs, so any that stays shuts the face, and limits the growth by assumption. A lack of deposition by the precursor alone, or a window's upper end, is therefore no sign that it's stable. In the other limit, if its carbon can also become graphite with no barrier, which may be too easy, the precursor alone first goes on depositing at 225 °C in rev-vdW-DF2.", "rev-vdW-DF2": 498.0, "r²SCAN+rVV10": 548.0, "optB88-vdW": 498.0}, {"member": "Ir(cod)Cp", "note": "No temperature can be given in RPBE. The precursor's carbon has no sink in the model's main runs, so any that stays shuts the face, and limits the growth by assumption. A lack of deposition by the precursor alone, or a window's upper end, is therefore no sign that it's stable. In the other limit, if its carbon can also become graphite with no barrier, which may be too easy, the precursor alone first goes on depositing at 450 °C in rev-vdW-DF2.", "rev-vdW-DF2": 723.0, "r²SCAN+rVV10": 773.0, "optB88-vdW": 748.0}, {"member": "Ir(hfac)(CO)2", "note": "No temperature can be given in rev-vdW-DF2, r²SCAN+rVV10, optB88-vdW and RPBE. The precursor's carbon has no sink in the model's main runs, so any that stays shuts the face, and limits the growth by assumption. A lack of deposition by the precursor alone, or a window's upper end, is therefore no sign that it's stable. In the other limit, if its carbon can also become graphite with no barrier, which may be too easy, the precursor alone still stops up to 650 °C in rev-vdW-DF2. Other residues, or fragments that don't reach bare C, can still shut the face, so that is no sign of stability either."}, {"member": "IrCl(CO)3", "note": "The precursor's carbon has no sink in the model's main runs, so any that stays shuts the face, and limits the growth by assumption. A lack of deposition by the precursor alone, or a window's upper end, is therefore no sign that it's stable. IrCl3 (which is assumed to be as volatile as IrI3) leaves as fast as its vapour pressure in the model allows at 525 to 600 °C in rev-vdW-DF2; 575 to 650 °C in r²SCAN+rVV10; 550 to 650 °C in optB88-vdW. That rate is an upper bound, and the pressure can be several powers of ten off, so any etching, onset or end of growth there is unsure.", "rev-vdW-DF2": 473.0, "r²SCAN+rVV10": 523.0, "optB88-vdW": 498.0, "RPBE": 498.0}, {"member": "IrCp(CO)2", "note": "As the precursor lands, a ligand already lets go of much of its hold on the metal, so its binding includes that, and its first barriers aren't those of the whole molecule. Whether a search finds such a form is partly chance, and can make similar precursors' binding differ by over 2 eV. The precursor's carbon has no sink in the model's main runs, so any that stays shuts the face, and limits the growth by assumption. A lack of deposition by the precursor alone, or a window's upper end, is therefore no sign that it's stable. In the other limit, if its carbon can also become graphite with no barrier, which may be too easy, the precursor alone first goes on depositing at 450 °C in rev-vdW-DF2.", "rev-vdW-DF2": 723.0, "r²SCAN+rVV10": 748.0, "optB88-vdW": 723.0, "RPBE": 673.0}, {"member": "IrH(CO)4", "note": "The precursor's carbon has no sink in the model's main runs, so any that stays shuts the face, and limits the growth by assumption. A lack of deposition by the precursor alone, or a window's upper end, is therefore no sign that it's stable. In the other limit, if its carbon can also become graphite with no barrier, which may be too easy, the precursor alone first goes on depositing at 75 °C in rev-vdW-DF2.", "rev-vdW-DF2": 348.0, "r²SCAN+rVV10": 373.0, "optB88-vdW": 348.0, "RPBE": 348.0}], "agreement": {"all methods but RPBE": {"on_each_member's_sign": {"agree": 17, "disagree": 0}, "on_each_pair's_order": {"agree": 103, "disagree": 2, "too_close_to_tell": 31}}, "all methods": {"on_each_member's_sign": {"agree": 17, "disagree": 0}, "on_each_pair's_order": {"agree": 101, "disagree": 2, "too_close_to_tell": 33}}, "r²SCAN+rVV10 against rev-vdW-DF2": {"on_each_member's_sign": {"agree": 17, "disagree": 0}, "on_each_pair's_order": {"agree": 108, "disagree": 0, "too_close_to_tell": 28}, "mean_difference": 41.2, "mean_absolute_difference_as_percent_of_the_mean_size": 7.4, "mean_absolute_difference_in_changes_between_members_as_percent_of_their_mean_size": 13.4}, "optB88-vdW against rev-vdW-DF2": {"on_each_member's_sign": {"agree": 17, "disagree": 0}, "on_each_pair's_order": {"agree": 108, "disagree": 1, "too_close_to_tell": 27}, "mean_difference": 5.88, "mean_absolute_difference_as_percent_of_the_mean_size": 2.1, "mean_absolute_difference_in_changes_between_members_as_percent_of_their_mean_size": 13.9}, "RPBE against rev-vdW-DF2": {"on_each_member's_sign": {"agree": 7, "disagree": 0}, "on_each_pair's_order": {"agree": 14, "disagree": 0, "too_close_to_tell": 7}, "mean_difference": 42.9, "mean_absolute_difference_as_percent_of_the_mean_size": 12.2, "mean_absolute_difference_in_changes_between_members_as_percent_of_their_mean_size": 53.4}}}, {"quantity": "the width of the film's window of self-limited growth up to 400 °C, in K (25 for each temperature in it)", "methods_and_checks": ["Our own mean-field simulations of thermal ALD on one face of the film, every 25 °C from 50 to 650 °C, with rate constants from plane-wave DFT: rev-vdW-DF2's structures and vibrations, and each functional's single points. The model has only the film's own surface and buries free carbon only where a quantity says so, so it can miss the decomposition that ends a real window. It assumes that by-products never return, so that an uphill cycle can run, that a dose of Si or B limits itself, and that just one layer of a compound film can react in a cycle, and mixes freely. It also assumes that H and a co-reactant's own species don't crowd the precursor's, though in DFT's layers they do. Many windows rest on that, so a note gives rev-vdW-DF2's value with shared crowding where it differs. Each cycle has its own list of steps, whose choice can change a carbon-bearing precursor's growth hundreds of times, and decide whether there is any. A full layer can jam, since a step's products need their whole size in it, which can give a false lack of growth. Growth counts as the film's where it's near its composition, the precursor doesn't go on depositing with its residues, and no one foreign solid stays favoured, with over one atom a nm² of its foreign elements on the face, through all the doses (in unlimited growth, the precursor's) of the last cycle, or of most of the last ones where they swing. One usually is after some dose, so a real film may be impure. Growth doesn't count as self-limited where a longer dose of the precursor, or of a co-reactant with Al or Zn, was found to raise the deposit steeply, to several layers. All four functionals put every checked deposition from a halide, a carbonyl or RuO4 too far uphill, by about half of its enthalpy's mean size, so a lack of growth, or etching, may be false even where they agree. This model missed our pass mark against published processes (70% of each outcome right, and temperatures within 50 K, better than guessing their median and 75% in order). So did an earlier version, whose cases guided its changes. It ran at its own doses, on flat faces, and is fitted to no case, but wasn't built blind to any. Growth counted, self-limited or not, at any temperature that the paper tried, unless one foreign solid stayed favoured. The figures are rev-vdW-DF2's. Its new cases are too few for a pass. Of 6 processes that grew the metal, it grew it in 3, but all of those are just old cases with one more dose. In 6 that grew an oxide or a nitride, it grew no metal, but nothing else either. For 7 precursors, its temperatures of decomposition were a mean 219 K from the published ones (42% of the absolute temperature; +162 K with its sign), or 120 K (23%; +40 K) if their carbon can become graphite, against 85 K for guessing their median. Many of the published ones are only upper bounds, and one is disputed. On the old cases, which are no test of the changes, it grew the metal in 19 of the 24 that did (RPBE in 4, and rev-vdW-DF2 in 2 if every adsorbate crowds every other), and wrongly in 3 of the 11 that didn't. It was off by 78 K (16%; +58 K) in 18 lowest reported temperatures of growth, against 47 K for guessing, and by 267 K (50%; +255 K) in 8 of decomposition, or 126 K (24%; +37 K) with graphite, against 86 K. Temperatures outside 50 to 650 °C count as those ends, and without graphite 9 of the 15 precursors didn't decompose below 650 °C. Most of the processes that grew the metal burn the ligands of Ru, Rh or Ir, and none confirms the model's growth from a chloride, or of a silicide or an aluminide. The model also missed our pass mark on published processes for Co, Cu, Ni, Pt, W and four nitrides, with no silicide or aluminide among them. They were listed beforehand, but the model was then changed after runs on closely related cycles, and a few weren't calculated. In rev-vdW-DF2 it grew the metal in 13 of 15 that did (7 if every adsorbate crowds every other, and 4 in RPBE), though two of those were only a Cu precursor's own decomposition. The count stayed at 13 until more of nitrogen's steps were added, which made it 14, but that came after these results had been seen, so the gain is no test. It grew the metal in just 2 of 12 more that had been set aside as poorer tests. It grew a conducting nitride in 2 of 10 that did, and only from 450 °C. Of 28 that gave an oxide, another nitride or nothing, it wrongly grew the conductor in 11 (4 with that crowding), and nothing in 14. With O₂ or O₃ as the only co-reactant, all 12 processes of Co, Cu, Ni and W really gave oxides, but it gave the metal in 7. It was off by a mean 122 K (23% of the absolute temperature; +89 K with its sign) in 11 lowest reported temperatures of growth, most of all on the nitrides, against 79 K for guessing their median. In 11 temperatures of decomposition, many only bounds and none on Cu or Ni, it was off by 264 K (51%; +264 K), or 135 K (26%; +84 K) with graphite, against 66 K. Those figures count as 650 °C the 2 that didn't grow below that, and the 7 that didn't decompose (1 with graphite)."], "members": [{"member": "Ir(C2H4)2(acac)", "note": "With shared crowding, 0 K. The precursor's own deposition leaves 0 K of rev-vdW-DF2's window if its carbon can also become graphite with no barrier. At 375 °C rev-vdW-DF2 favours solid C after Ir(C2H4)2(acac), by 1.10 eV an atom. The model keeps such atoms on top, for another dose to remove, so a real film may be less pure, or that solid. The precursor's carbon has no sink in the model's main runs, so any that stays shuts the face, and limits the growth by assumption. A lack of deposition by the precursor alone, or a window's upper end, is therefore no sign that it's stable. In the other limit, if its carbon can also become graphite with no barrier, which may be too easy, the precursor alone first goes on depositing at 150 °C in rev-vdW-DF2. Near or below the simulated amounts of NH*, DFT's layers rebuild the face or react, so their saturation is unsure, and a real face may go on reacting.", "r²SCAN+rVV10": 75.0, "optB88-vdW": 50.0, "RPBE": 0.0}, {"member": "Ir(C2H4)2Cp", "note": "With shared crowding, 0 K. The precursor's own deposition leaves 50 K of rev-vdW-DF2's window if its carbon can also become graphite with no barrier. At 375 °C rev-vdW-DF2 favours solid C after Ir(C2H4)2Cp, by 0.78 eV an atom. The model keeps such atoms on top, for another dose to remove, so a real film may be less pure, or that solid. The precursor's carbon has no sink in the model's main runs, so any that stays shuts the face, and limits the growth by assumption. A lack of deposition by the precursor alone, or a window's upper end, is therefore no sign that it's stable. In the other limit, if its carbon can also become graphite with no barrier, which may be too easy, the precursor alone first goes on depositing at 400 °C in rev-vdW-DF2. Near or below the simulated amounts of NH*, DFT's layers rebuild the face or react, so their saturation is unsure, and a real face may go on reacting.", "rev-vdW-DF2": 75.0, "optB88-vdW": 50.0, "RPBE": 0.0}, {"member": "Ir(CH2CHCH2)(CO)3", "note": "The precursor's carbon has no sink in the model's main runs, so any that stays shuts the face, and limits the growth by assumption. A lack of deposition by the precursor alone, or a window's upper end, is therefore no sign that it's stable. In the other limit, if its carbon can also become graphite with no barrier, which may be too easy, the precursor alone first goes on depositing at 75 °C in rev-vdW-DF2. Only thresholds tell the two apart, so it may still rise in step with the dose. Near or below the simulated amounts of NH*, DFT's layers rebuild the face or react, so their saturation is unsure, and a real face may go on reacting.", "rev-vdW-DF2": 0.0, "r²SCAN+rVV10": 0.0, "optB88-vdW": 0.0, "RPBE": 0.0}, {"member": "Ir(CH2CHCH2)3", "note": "With shared crowding, 50 K. The precursor's own deposition leaves 0 K of rev-vdW-DF2's window if its carbon can also become graphite with no barrier. At 375 °C rev-vdW-DF2 favours solid C after Ir(CH2CHCH2)3, by 1.14 eV an atom. The model keeps such atoms on top, for another dose to remove, so a real film may be less pure, or that solid. As the precursor lands, a ligand already lets go of much of its hold on the metal, so its binding includes that, and its first barriers aren't those of the whole molecule. Whether a search finds such a form is partly chance, and can make similar precursors' binding differ by over 2 eV. The precursor's carbon has no sink in the model's main runs, so any that stays shuts the face, and limits the growth by assumption. A lack of deposition by the precursor alone, or a window's upper end, is therefore no sign that it's stable. Near or below the simulated amounts of NH*, DFT's layers rebuild the face or react, so their saturation is unsure, and a real face may go on reacting.", "r²SCAN+rVV10": 0.0, "optB88-vdW": 75.0, "RPBE": 0.0}, {"member": "Ir(CH2CHCHCH2)Cp", "note": "The precursor's carbon has no sink in the model's main runs, so any that stays shuts the face, and limits the growth by assumption. A lack of deposition by the precursor alone, or a window's upper end, is therefore no sign that it's stable. In the other limit, if its carbon can also become graphite with no barrier, which may be too easy, the precursor alone first goes on depositing at 475 °C in rev-vdW-DF2. Near or below the simulated amounts of NH*, DFT's layers rebuild the face or react, so their saturation is unsure, and a real face may go on reacting.", "rev-vdW-DF2": 0.0, "RPBE": 0.0}, {"member": "Ir(EtCp)(CO)2", "note": "With shared crowding, 0 K. The precursor's own deposition leaves 0 K of rev-vdW-DF2's window if its carbon can also become graphite with no barrier. At 400 °C rev-vdW-DF2 favours solid C after Ir(EtCp)(CO)2, by 0.99 eV an atom. The model keeps such atoms on top, for another dose to remove, so a real film may be less pure, or that solid. At 600 to 650 °C in r²SCAN+rVV10 the deposit rises in step with the precursor's dose, though the precursor alone deposits almost nothing. That run has only the shared steps, and may crowd the precursor's own O, N or Si differently, so either result may be false. As the precursor lands, a ligand already lets go of much of its hold on the metal, so its binding includes that, and its first barriers aren't those of the whole molecule. Whether a search finds such a form is partly chance, and can make similar precursors' binding differ by over 2 eV. The precursor's carbon has no sink in the model's main runs, so any that stays shuts the face, and limits the growth by assumption. A lack of deposition by the precursor alone, or a window's upper end, is therefore no sign that it's stable. In the other limit, if its carbon can also become graphite with no barrier, which may be too easy, the precursor alone first goes on depositing at 225 °C in rev-vdW-DF2. Growth counts as self-limited at 325 °C in optB88-vdW, though it's unlimited at a lower temperature. Only thresholds tell the two apart, so it may still rise in step with the dose. At 350 °C in rev-vdW-DF2 the cycles don't settle, but swing, and their mean is given. Such swings need the model's uniform layer, and may not be real. Near or below the simulated amounts of NH*, DFT's layers rebuild the face or react, so their saturation is unsure, and a real face may go on reacting.", "rev-vdW-DF2": 50.0, "r²SCAN+rVV10": 0.0, "optB88-vdW": 0.0, "RPBE": 0.0}, {"member": "Ir(EtCp)(chd)", "note": "With shared crowding, 0 K. The precursor's own deposition leaves 0 K of rev-vdW-DF2's window if its carbon can also become graphite with no barrier. At 375 °C rev-vdW-DF2 favours solid C after Ir(EtCp)(chd), by 0.67 eV an atom. The model keeps such atoms on top, for another dose to remove, so a real film may be less pure, or that solid. The precursor's carbon has no sink in the model's main runs, so any that stays shuts the face, and limits the growth by assumption. A lack of deposition by the precursor alone, or a window's upper end, is therefore no sign that it's stable. In the other limit, if its carbon can also become graphite with no barrier, which may be too easy, the precursor alone first goes on depositing at 350 °C in rev-vdW-DF2. Near or below the simulated amounts of NH*, DFT's layers rebuild the face or react, so their saturation is unsure, and a real face may go on reacting.", "rev-vdW-DF2": 75.0, "optB88-vdW": 50.0, "RPBE": 0.0}, {"member": "Ir(EtCp)(cod)", "note": "With shared crowding, 0 K. The precursor's own deposition leaves 0 K of rev-vdW-DF2's window if its carbon can also become graphite with no barrier. At 400 °C rev-vdW-DF2 favours solid C after Ir(EtCp)(cod), by 0.69 eV an atom. The model keeps such atoms on top, for another dose to remove, so a real film may be less pure, or that solid. The precursor's carbon has no sink in the model's main runs, so any that stays shuts the face, and limits the growth by assumption. A lack of deposition by the precursor alone, or a window's upper end, is therefore no sign that it's stable. In the other limit, if its carbon can also become graphite with no barrier, which may be too easy, the precursor alone first goes on depositing at 350 °C in rev-vdW-DF2. At 375 to 425 °C in optB88-vdW the cycles don't settle, but swing, and their mean is given. Such swings need the model's uniform layer, and may not be real. Near or below the simulated amounts of NH*, DFT's layers rebuild the face or react, so their saturation is unsure, and a real face may go on reacting.", "rev-vdW-DF2": 50.0, "r²SCAN+rVV10": 0.0, "optB88-vdW": 0.0, "RPBE": 0.0}, {"member": "Ir(Me-amd)(CO)2", "note": "With shared crowding, 0 K. The precursor's own deposition leaves 0 K of rev-vdW-DF2's window if its carbon can also become graphite with no barrier. At 275 °C rev-vdW-DF2 favours solid C after Ir(Me-amd)(CO)2, by 0.91 eV an atom. The model keeps such atoms on top, for another dose to remove, so a real film may be less pure, or that solid. The precursor's carbon has no sink in the model's main runs, so any that stays shuts the face, and limits the growth by assumption. A lack of deposition by the precursor alone, or a window's upper end, is therefore no sign that it's stable. Only thresholds tell the two apart, so it may still rise in step with the dose. Near or below the simulated amounts of NH*, DFT's layers rebuild the face or react, so their saturation is unsure, and a real face may go on reacting.", "optB88-vdW": 0.0}, {"member": "Ir(MeCp)(chd)", "note": "With shared crowding, 0 K. At 400 °C rev-vdW-DF2 favours solid C after Ir(MeCp)(chd), by 0.67 eV an atom. The model keeps such atoms on top, for another dose to remove, so a real film may be less pure, or that solid. The precursor's carbon has no sink in the model's main runs, so any that stays shuts the face, and limits the growth by assumption. A lack of deposition by the precursor alone, or a window's upper end, is therefore no sign that it's stable. In the other limit, if its carbon can also become graphite with no barrier, which may be too easy, the precursor alone first goes on depositing at 425 °C in rev-vdW-DF2. Near or below the simulated amounts of NH*, DFT's layers rebuild the face or react, so their saturation is unsure, and a real face may go on reacting.", "rev-vdW-DF2": 50.0, "RPBE": 0.0}, {"member": "Ir(MeCp)(cod)", "note": "With shared crowding, 0 K. At 375 °C, in most or all of the last cycles, rev-vdW-DF2 favours solid C after Ir(MeCp)(cod), by 0.69 eV an atom. The model keeps such atoms on top, for another dose to remove, so a real film may be less pure, or that solid. The precursor's carbon has no sink in the model's main runs, so any that stays shuts the face, and limits the growth by assumption. A lack of deposition by the precursor alone, or a window's upper end, is therefore no sign that it's stable. In the other limit, if its carbon can also become graphite with no barrier, which may be too easy, the precursor alone first goes on depositing at 400 °C in rev-vdW-DF2. At 375 to 400 °C in rev-vdW-DF2; 400 °C in r²SCAN+rVV10; 400 °C in optB88-vdW the cycles don't settle, but swing, and their mean is given. Such swings need the model's uniform layer, and may not be real. Near or below the simulated amounts of NH*, DFT's layers rebuild the face or react, so their saturation is unsure, and a real face may go on reacting.", "r²SCAN+rVV10": 0.0, "optB88-vdW": 0.0, "RPBE": 0.0}, {"member": "Ir(acac)(CO)2", "note": "The precursor's carbon has no sink in the model's main runs, so any that stays shuts the face, and limits the growth by assumption. A lack of deposition by the precursor alone, or a window's upper end, is therefore no sign that it's stable. Near or below the simulated amounts of NH*, DFT's layers rebuild the face or react, so their saturation is unsure, and a real face may go on reacting.", "rev-vdW-DF2": 0.0, "RPBE": 125.0}, {"member": "Ir(acac)3", "note": "With shared crowding, 0 K. The precursor's own deposition leaves 0 K of rev-vdW-DF2's window if its carbon can also become graphite with no barrier. At 350 °C rev-vdW-DF2 favours solid C after Ir(acac)3, by 0.85 eV an atom. The model keeps such atoms on top, for another dose to remove, so a real film may be less pure, or that solid. The precursor's carbon has no sink in the model's main runs, so any that stays shuts the face, and limits the growth by assumption. A lack of deposition by the precursor alone, or a window's upper end, is therefore no sign that it's stable. In the other limit, if its carbon can also become graphite with no barrier, which may be too easy, the precursor alone first goes on depositing at 225 °C in rev-vdW-DF2. At 225 °C in optB88-vdW the cycles don't settle, but swing, and their mean is given. Such swings need the model's uniform layer, and may not be real. Near or below the simulated amounts of NH*, DFT's layers rebuild the face or react, so their saturation is unsure, and a real face may go on reacting.", "rev-vdW-DF2": 125.0, "r²SCAN+rVV10": 75.0, "RPBE": 0.0}, {"member": "Ir(cod)Cp", "note": "The precursor's carbon has no sink in the model's main runs, so any that stays shuts the face, and limits the growth by assumption. A lack of deposition by the precursor alone, or a window's upper end, is therefore no sign that it's stable. In the other limit, if its carbon can also become graphite with no barrier, which may be too easy, the precursor alone first goes on depositing at 450 °C in rev-vdW-DF2. At 400 °C in rev-vdW-DF2; 400 °C in optB88-vdW the cycles don't settle, but swing, and their mean is given. Such swings need the model's uniform layer, and may not be real. Near or below the simulated amounts of NH*, DFT's layers rebuild the face or react, so their saturation is unsure, and a real face may go on reacting.", "rev-vdW-DF2": 0.0, "r²SCAN+rVV10": 0.0, "optB88-vdW": 0.0, "RPBE": 0.0}, {"member": "Ir(hfac)(CO)2", "note": "With shared crowding, 0 K. At 350 °C rev-vdW-DF2 favours solid C after Ir(hfac)(CO)2, by 0.79 eV an atom. The model keeps such atoms on top, for another dose to remove, so a real film may be less pure, or that solid. The precursor's carbon has no sink in the model's main runs, so any that stays shuts the face, and limits the growth by assumption. A lack of deposition by the precursor alone, or a window's upper end, is therefore no sign that it's stable. In the other limit, if its carbon can also become graphite with no barrier, which may be too easy, the precursor alone still stops up to 650 °C in rev-vdW-DF2. Other residues, or fragments that don't reach bare C, can still shut the face, so that is no sign of stability either. Near or below the simulated amounts of NH*, DFT's layers rebuild the face or react, so their saturation is unsure, and a real face may go on reacting.", "rev-vdW-DF2": 125.0, "r²SCAN+rVV10": 75.0, "optB88-vdW": 125.0, "RPBE": 0.0}, {"member": "IrCl(CO)3", "note": "The precursor's carbon has no sink in the model's main runs, so any that stays shuts the face, and limits the growth by assumption. A lack of deposition by the precursor alone, or a window's upper end, is therefore no sign that it's stable. IrCl3 (which is assumed to be as volatile as IrI3) leaves as fast as its vapour pressure in the model allows at 525 to 600 °C in rev-vdW-DF2; 575 to 650 °C in r²SCAN+rVV10; 550 to 650 °C in optB88-vdW. That rate is an upper bound, and the pressure can be several powers of ten off, so any etching, onset or end of growth there is unsure. Near or below the simulated amounts of NH*, DFT's layers rebuild the face or react, so their saturation is unsure, and a real face may go on reacting.", "rev-vdW-DF2": 150.0, "RPBE": 0.0}, {"member": "IrCl3", "note": "In rev-vdW-DF2, if it is as volatile as IrI3, IrCl3's dose is over 10,000 times its vapour pressure at 50 to 600 °C, so it would probably just condense there. The model doesn't let it, so any growth there may be false. Near or below the simulated amounts of NH*, DFT's layers rebuild the face or react, so their saturation is unsure, and a real face may go on reacting.", "rev-vdW-DF2": 150.0, "optB88-vdW": 150.0, "RPBE": 0.0}, {"member": "IrCp(CO)2", "note": "As the precursor lands, a ligand already lets go of much of its hold on the metal, so its binding includes that, and its first barriers aren't those of the whole molecule. Whether a search finds such a form is partly chance, and can make similar precursors' binding differ by over 2 eV. The precursor's carbon has no sink in the model's main runs, so any that stays shuts the face, and limits the growth by assumption. A lack of deposition by the precursor alone, or a window's upper end, is therefore no sign that it's stable. In the other limit, if its carbon can also become graphite with no barrier, which may be too easy, the precursor alone first goes on depositing at 450 °C in rev-vdW-DF2. Near or below the simulated amounts of NH*, DFT's layers rebuild the face or react, so their saturation is unsure, and a real face may go on reacting.", "rev-vdW-DF2": 0.0, "optB88-vdW": 0.0}, {"member": "IrF6", "note": "IrF4 leaves as fast as its vapour pressure in the model allows at 75 °C in r²SCAN+rVV10; 50 °C in optB88-vdW. That rate is an upper bound, and the pressure can be several powers of ten off, so any etching, onset or end of growth there is unsure. Up to 400 °C the film is etched as IrF4 in only some functionals (350 to 400 °C in RPBE), so that may be their error. Whether the film grows up to 400 °C in rev-vdW-DF2 is reversed if a metal atom can join or leave the film with one halogen, as at a kink. Near or below the simulated amounts of NH*, DFT's layers rebuild the face or react, so their saturation is unsure, and a real face may go on reacting.", "rev-vdW-DF2": 0.0, "r²SCAN+rVV10": 0.0, "optB88-vdW": 0.0, "RPBE": 0.0}, {"member": "IrH(CO)4", "note": "The precursor's carbon has no sink in the model's main runs, so any that stays shuts the face, and limits the growth by assumption. A lack of deposition by the precursor alone, or a window's upper end, is therefore no sign that it's stable. In the other limit, if its carbon can also become graphite with no barrier, which may be too easy, the precursor alone first goes on depositing at 75 °C in rev-vdW-DF2. Near or below the simulated amounts of NH*, DFT's layers rebuild the face or react, so their saturation is unsure, and a real face may go on reacting.", "rev-vdW-DF2": 0.0, "r²SCAN+rVV10": 0.0, "optB88-vdW": 0.0, "RPBE": 0.0}, {"member": "IrH(PF3)4", "note": "Growth counts as self-limited at 400 °C in r²SCAN+rVV10, though it's unlimited at a lower temperature. Only thresholds tell the two apart, so it may still rise in step with the dose. Near or below the simulated amounts of NH*, DFT's layers rebuild the face or react, so their saturation is unsure, and a real face may go on reacting.", "rev-vdW-DF2": 0.0, "r²SCAN+rVV10": 0.0, "optB88-vdW": 0.0, "RPBE": 0.0}]}]}